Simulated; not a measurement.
{"formula": "RaGdAgTe3", "space_group": "Cmcm", "property": "band gap", "method": {"name": "HSE06, without phonons or spin–orbit coupling, but for the values that name the coupling", "program": "dft", "known_error": "In our tests on 80 compounds of Cu or Ag, HSE06 missed the measured gap by 0.35 eV on average, and was usually too narrow."}, "notes": ["That is with the moments along c, and is only an estimate, since a magnet's band edges may be other states in the two methods.", "Coordinates of k are in the reciprocal axes of the conventional cell.", "The remaining notes are on the crystal's structure and ground state.", "Nearly all the compounds of Ra from which the hull is built are copies of like elements' compounds, so a missing competing phase is likelier than usual.", "r²SCAN+rVV10 can choose the wrong magnetic order, or give one to a crystal that really has none."], "caution": "The crystal's structure or ground state is in some doubt; see the notes after the results.", "values": {"band_gap_eV": 1.4, "gap_type": "indirect", "valence_top_at": "Γ", "conduction_bottom_at": "zone-boundary point k = (0, 1, 0)", "least_direct_gap_eV": 1.72, "least_direct_gap_at": "zone-boundary point k = (0, 1, 0)", "band_gap_with_spin_orbit_eV": 1.16}, "structure": {"cell": {"a": 4.563, "b": 15.243, "c": 11.529}, "sites": [["Ag", "4c", 0, 0.467, 0.25], ["Ra", "4c", 0, 0.7528, 0.25], ["Gd", "4a", 0, 0, 0], ["Te", "4c", 0, 0.0749, 0.25], ["Te", "8f", 0, 0.3629, 0.0504]], "relaxed_in": "r²SCAN+rVV10", "starting_structure": "a guess, made by putting other elements into another crystal's structure, with its cell estimated from like compounds, by learned potentials and a fit to DFT's volumes"}, "ground_state": {"method": "r²SCAN+rVV10", "program": "dft", "energy_above_hull_meV_per_atom": 0, "band_gap_eV": 1.09, "band_gap_with_spin_orbit_eV": 0.85, "magnetic_order": "antiferromagnetic", "kind_of_order_is_decided_in_this_method": false}, "notes_on_the_results": {"notes": ["The gap with spin–orbit coupling is HSE06's, less the 0.24 eV that the coupling takes from the gap in r²SCAN+rVV10 on this structure.", "The remaining notes are on the crystal's structure and ground state.", "The magnetic order is undecided, since the lowest states are too close to rank with confidence.", "The gap depends on the order: in r²SCAN+rVV10 and on the same k-points, another state, with a net moment of 7.0 μB per formula unit, has a gap that is 0.20 eV narrower."]}, "run_times": {"this_property": ["HSE06 single point with band energies (12 atoms, 12 k-points, bands at 4 k-points, spin-polarised): 42 s on 32 vCPUs (Intel Xeon).", "PBEsol+U single point (12 atoms, 10 k-points, spin-polarised): 33 s on 4 vCPUs (Intel Xeon).", "HSE06 single point (12 atoms, 12 k-points, spin-polarised): 55 s on 16 vCPUs (Intel Xeon).", "Together these used 39 vCPU-minutes."]}}